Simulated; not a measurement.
{"material": "F-43m ScPtSb(110) on Pnma YScO₃(100)", "family": "junctions of semiconductors and insulators", "design": {"substrate": "YScO3", "film": "ScPtSb", "fit": 1}, "method": "One abrupt interface between two stoichiometric slabs in vacuum, at 0 K, with the film strained to the substrate. Indices are on the axes of each space group's standard setting. Each crystal was relaxed beforehand in r²SCAN+rVV10 in VASP. The learned potential PET-MAD ranked its faces and endings, and with D3 chose the arrangement, and but for magnetic metals and some other magnets set the film's thinning and inner displacements and each slab's far face, which DFT holds as they are. r²SCAN+rVV10 in our DFT code (PAW, 480 eV, dipole correction) relaxed up to 6 Å on each side of the interface, and the same atoms of each slab alone, for up to three pairs of endings. The values are those of the pair with the highest work of separation less the cost of its two cuts, which is the potential's less what the bare slabs gain in DFT. Band edges are those of the unstrained bulk crystals in HSE06, plus any spin–orbit shift from r²SCAN in VASP, lined up by the atoms' potentials in each slab's middle, and followed to the interface along any field there.", "check_against_measurements": {"summary": "The valence offsets were compared with published measurements on 103 pairs, whatever face was measured, and the conduction offsets on 40, many of them derived from measured gaps. They were 0.91 and 0.93 eV off (root mean square). Half of the valence offsets were within 0.38 eV, but 19 missed by over 1 eV, and the worst by 3.9 eV. Sorted afterwards, those with a face that is said to be made neutral by a partly filled plane, or with a warning of a field, did no better than predicting no change, and those with a gap of over 6 eV were about 1.2 eV off. The work and the dipole are unchecked. About a fifth of the library was added after this comparison: most of its magnets, ordered alloys and semimetals, every crystal of over 24 atoms, and those with Pr, Nd or a noble gas.", "properties": {"valence offset": {"bar": "missed, with a mean error in a change of 0.92 eV, against a bar of 0.35 and 1.76 for predicting no change", "least_change_taken_as_resolved": "0.95 eV"}, "conduction offset": {"bar": "missed, with a mean error in a change of 0.70 eV, against a bar of 0.35 and 1.42 for predicting no change", "least_change_taken_as_resolved": "0.95 eV"}}}, "known_limit": "Our DFT code often warns that a k-mesh, which is shifted off Γ, lacks the crystal's symmetry. For 107 bulk crystals with that warning, the HSE06 gaps were within 0.1 eV of VASP's. Its effect on the slabs is untested.", "warnings": ["Nothing tests how far the two crystals would react in time, or whether this interface could be grown. Other faces, endings or oxygen contents can give very different values."], "caution": "Some of these results are doubtful; see the notes after them.", "substrate": {"formula": "YScO3", "space_group": "Pnma", "lattice_lengths_A": [5.715, 7.888, 5.417], "face": "(100)", "cells_in_the_ending": 1, "outer_planes_before_relaxing": "O₂, YO at 0.8 Å, Sc₂ at 1.1 Å, YO at 1.4 Å", "on_the_relaxed_bare_face": "each element's outermost atom lies at a depth of 0.0 Å for O, 0.7 Å for Y and 0.9 Å for Sc", "hse06_gap_eV": 6.3, "r2scan_rvv10_gap_without_spin_orbit_coupling_eV": 5.03, "spin_orbit_coupling_included": true, "bare_ionisation_energy_eV": 7.09, "bare_electron_affinity_eV": 0.79}, "film": {"formula": "ScPtSb", "space_group": "F-43m", "lattice_lengths_A": [6.338, 6.338, 6.338], "face": "(110)", "cells_in_the_ending": 1, "outer_planes_before_relaxing": "ScPtSb, ScPtSb at 2.2 Å", "on_the_relaxed_bare_face": "each element's outermost atom lies at a depth of 0.0 Å for Sb, 0.3 Å for Sc and 0.4 Å for Pt", "note": "The lattice lengths are the unstrained crystal's, and the bare levels the strained film's.", "hse06_gap_eV": 0.78, "r2scan_rvv10_gap_without_spin_orbit_coupling_eV": 0.75, "spin_orbit_coupling_included": true, "bare_ionisation_energy_eV": 3.99, "bare_electron_affinity_eV": 3.22}, "fit": "3 cells of ScPtSb(110) on 2 of YScO₃(100), with [1-1-2] along [010], in 85.5 Å² and 230 atoms; the film is strained by +1.6% and −1.3% in the plane and +0.0% along its normal", "values": {"valence_offset_eV": 4.09, "conduction_offset_eV": -1.44, "work_of_separation_J_per_m2": 1.46, "shortest_distance_across_A": 1.88, "interface_dipole_eV": 0.99, "alignment": "straddling (type I), with the lower conduction edge in ScPtSb and the higher valence edge in ScPtSb"}, "standard_errors": {}, "definitions": {"valence_offset_eV": "The film's valence edge less the substrate's.", "conduction_offset_eV": "The film's conduction edge less the substrate's.", "work_of_separation_J_per_m2": "The energy to part the interface into two relaxed slabs, with the film still strained.", "shortest_distance_across_A": "The shortest distance between an atom of the substrate and one of the film.", "interface_dipole_eV": "How far joining raises the film's levels against the substrate's, from where a common vacuum level puts them."}, "search": ["the learned potential PET-MAD, with D3's dispersion, relaxed 32 placings, and has a work of separation of 1.56 J/m² for this one", "YScO₃ ends, before relaxing and in one cell of its face, in O₂, YO at 0.8 Å, Sc₂ at 1.1 Å, YO at 1.4 Å", "ScPtSb ends, before relaxing and in one cell of its face, in ScPtSb, ScPtSb at 2.2 Å"], "other_endings": [], "bonding": "shortest distance across 1.88 Å (Sc–O, the film's atom first); contacts within 1.17 times their covalent radii and 0.7 Å of both atoms' shortest: Sc–O 3.5 per nm² at 1.88–2.06 Å, Pt–Sc 1.2 per nm² at 3.22 Å, Pt–Y 2.3 per nm² at 3.22–3.79 Å, Sb–Y 3.5 per nm² at 3.22–3.56 Å, Sb–Sc 2.3 per nm² at 3.26–3.60 Å", "structure": {"cell_A": [[0.0, 7.888, 0.0], [-10.834, 0.0, 0.0], [0.0, 0.0, 56.0]], "symbols": "O O Y O Sc Sc O Y O O O O Y O Sc Sc O Y O O O O Y O Sc Sc O Y O O O O Y O Sc Sc O Y O O O O Y O Sc Sc O Y O O O O Y O Sc Sc O Y O O O O Y O Sc Sc O Y O O O O Y O Sc Sc O Y O O O O Y O Sc Sc O Y O O O O Y O Sc Sc O Y O O O O Y O Sc Sc O Y O O O O Y O Sc Sc O Y O O O O Y O Sc Sc O Y O O O O Y O Sc Sc O Y O O Sc Pt Sb Sc Pt Sb Sc Pt Sb Sc Pt Sb Sc Pt Sb Sc Pt Sb Sc Pt Sb Sc Pt Sb Sc Pt Sb Sc Pt Sb Sc Pt Sb Sc Pt Sb Sc Pt Sb Sc Pt Sb Sc Pt Sb Sc Pt Sb Sc Pt Sb Sc Pt Sb Sc Pt Sb Sc Pt Sb Sc Pt Sb Sc Pt Sb Sc Pt Sb Sc Pt Sb Sc Pt Sb Sc Pt Sb Sc Pt Sb Sc Pt Sb Sc Pt Sb Sc Pt Sb", "substrate_atoms": 140, "positions_from_the_learned_potential_A": [[-1.98, 3.81, 7.38], [-1.98, 0.14, 7.38], [-2.62, 5.92, 8.05], [-4.84, 1.97, 7.83], [-5.59, 0.12, 8.23], [-5.59, 3.83, 8.23], [-0.51, 5.92, 8.39], [-2.76, 1.98, 8.39], [-3.84, 4.49, 9.33], [-3.84, 7.35, 9.33], [-1.02, 3.44, 9.98], [-1.02, 0.51, 9.98], [-5.27, 5.92, 10.65], [-3.43, 1.97, 10.66], [-2.74, 0.02, 11.02], [-2.74, 3.92, 11.02], [-2.03, 5.92, 11.27], [-0.11, 1.97, 11.41], [-4.37, 4.48, 12.16], [-4.37, 7.35, 12.16], [-1.68, 3.41, 12.78], [-1.68, 0.53, 12.78], [-2.81, 5.92, 13.51], [-4.71, 1.97, 13.55], [-5.42, 0.0, 13.88], [-5.42, 3.94, 13.88], [-0.7, 5.92, 14.2], [-2.61, 1.97, 14.24], [-3.73, 4.48, 14.98], [-3.73, 7.36, 14.98], [-1.03, 3.41, 15.63], [-1.03, 0.53, 15.63], [-5.31, 5.92, 16.37], [-3.41, 1.97, 16.41], [-2.71, 0.0, 16.73], [-2.71, 3.94, 16.73], [-2.01, 5.92, 17.06], [-0.1, 1.97, 17.1], [-4.39, 4.48, 17.84], [-4.39, 7.36, 17.84], [-1.68, 3.41, 18.49], [-1.68, 0.53, 18.49], [-2.81, 5.92, 19.23], [-4.71, 1.97, 19.27], [-5.42, 0.0, 19.59], [-5.42, 3.94, 19.59], [-0.7, 5.92, 19.92], [-2.61, 1.97, 19.96], [-3.73, 4.48, 20.69], [-3.73, 7.36, 20.69], [-1.04, 3.4, 21.31], [-1.0, 0.48, 21.37], [-5.33, 5.91, 22.09], [-3.34, 1.94, 22.14], [-2.69, 7.84, 22.42], [-2.7, 3.96, 22.4], [-1.99, 5.9, 22.8], [-0.14, 2.01, 22.8], [-4.47, 4.32, 23.39], [-4.34, 7.29, 23.6], [-1.6, 3.39, 24.1], [-1.58, 0.54, 24.14], [-2.86, 5.86, 24.95], [-4.82, 1.86, 24.86], [-5.38, 7.8, 25.36], [-5.39, 3.9, 25.36], [-0.76, 5.95, 25.64], [-2.76, 2.03, 25.46], [-3.5, 4.06, 25.95], [-3.35, 7.7, 26.27], [-7.4, 3.81, 7.38], [-7.4, 0.14, 7.38], [-8.04, 5.92, 8.05], [-10.26, 1.97, 7.83], [-0.17, 0.12, 8.23], [-0.17, 3.83, 8.23], [-5.92, 5.92, 8.39], [-8.18, 1.98, 8.39], [-9.26, 4.49, 9.33], [-9.26, 7.35, 9.33], [-6.43, 3.44, 9.98], [-6.43, 0.51, 9.98], [-10.69, 5.92, 10.65], [-8.84, 1.97, 10.66], [-8.16, 0.02, 11.02], [-8.16, 3.92, 11.02], [-7.45, 5.92, 11.27], [-5.53, 1.97, 11.41], [-9.79, 4.48, 12.16], [-9.79, 7.35, 12.16], [-7.1, 3.41, 12.78], [-7.1, 0.53, 12.78], [-8.23, 5.92, 13.51], [-10.13, 1.97, 13.55], [0.0, 0.0, 13.88], [0.0, 3.94, 13.88], [-6.12, 5.92, 14.2], [-8.02, 1.97, 14.24], [-9.15, 4.48, 14.98], [-9.15, 7.36, 14.98], [-6.44, 3.41, 15.63], [-6.44, 0.53, 15.63], [-10.73, 5.92, 16.37], [-8.83, 1.97, 16.41], [-8.13, 0.0, 16.73], [-8.13, 3.94, 16.73], [-7.42, 5.92, 17.06], [-5.52, 1.97, 17.1], [-9.81, 4.48, 17.84], [-9.81, 7.36, 17.84], [-7.1, 3.41, 18.49], [-7.1, 0.53, 18.49], [-8.23, 5.92, 19.23], [-10.13, 1.97, 19.27], [0.0, 0.0, 19.59], [0.0, 3.94, 19.59], [-6.12, 5.92, 19.92], [-8.02, 1.97, 19.96], [-9.15, 4.48, 20.69], [-9.15, 7.36, 20.69], [-6.49, 3.4, 21.3], [-6.43, 0.52, 21.42], [-10.71, 5.93, 22.05], [-8.81, 1.95, 22.18], [-8.11, 0.01, 22.48], [-8.14, 3.94, 22.4], [-7.46, 5.92, 22.73], [-5.44, 2.06, 22.74], [-9.84, 4.44, 23.51], [-9.75, 7.28, 23.69], [-7.15, 3.51, 24.16], [-7.21, 0.37, 24.44], [-8.02, 5.85, 24.91], [-10.24, 1.96, 25.01], [-0.06, 7.83, 25.23], [-0.02, 4.07, 25.2], [-5.94, 5.86, 25.42], [-8.14, 2.14, 25.56], [-6.48, 2.91, 26.76], [-9.15, 4.43, 26.3], [-9.92, 0.96, 48.35], [-9.03, 6.23, 48.26], [-0.94, 6.23, 48.62], [-9.87, 4.95, 46.22], [-8.98, 2.33, 46.2], [-8.08, 7.63, 46.19], [-9.87, 1.03, 43.97], [-8.97, 6.29, 43.97], [-0.86, 6.3, 43.97], [-9.87, 4.97, 41.73], [-8.97, 2.34, 41.73], [-8.08, 7.61, 41.73], [-9.87, 1.03, 39.49], [-8.97, 6.29, 39.49], [-0.86, 6.3, 39.49], [-9.87, 4.97, 37.25], [-8.97, 2.34, 37.25], [-8.08, 7.61, 37.25], [-9.87, 1.03, 35.01], [-8.97, 6.29, 35.01], [-0.86, 6.3, 35.0], [-9.86, 4.98, 32.75], [-8.99, 2.34, 32.78], [-8.1, 7.6, 32.76], [-9.91, 0.95, 30.59], [-8.98, 6.28, 30.46], [-0.85, 6.31, 30.47], [-9.77, 4.82, 28.18], [-9.07, 2.2, 28.59], [-8.18, 7.55, 28.03], [-2.7, 3.59, 48.35], [-1.8, 0.97, 48.26], [-4.55, 0.97, 48.62], [-2.65, 7.58, 46.22], [-1.76, 4.96, 46.2], [-0.86, 2.37, 46.19], [-2.64, 3.65, 43.97], [-1.75, 1.03, 43.97], [-4.47, 1.04, 43.97], [-2.64, 7.6, 41.73], [-1.75, 4.97, 41.73], [-0.86, 2.35, 41.73], [-2.64, 3.65, 39.49], [-1.75, 1.03, 39.49], [-4.47, 1.04, 39.49], [-2.64, 7.6, 37.25], [-1.75, 4.97, 37.25], [-0.86, 2.35, 37.25], [-2.64, 3.65, 35.01], [-1.75, 1.03, 35.01], [-4.47, 1.04, 35.0], [-2.63, 7.59, 32.76], [-1.73, 4.99, 32.74], [-0.88, 2.35, 32.76], [-2.61, 3.64, 30.52], [-1.77, 1.0, 30.5], [-4.46, 1.05, 30.58], [-2.81, 7.52, 28.2], [-1.71, 4.9, 28.42], [-0.94, 2.24, 28.15], [-6.31, 6.22, 48.35], [-5.42, 3.6, 48.26], [-8.16, 3.6, 48.62], [-6.26, 2.32, 46.22], [-5.37, 7.59, 46.2], [-4.47, 5.0, 46.19], [-6.25, 6.28, 43.97], [-5.36, 3.66, 43.97], [-8.08, 3.67, 43.97], [-6.25, 2.34, 41.73], [-5.36, 7.6, 41.73], [-4.47, 4.98, 41.73], [-6.25, 6.28, 39.49], [-5.36, 3.66, 39.49], [-8.08, 3.67, 39.49], [-6.25, 2.34, 37.25], [-5.36, 7.6, 37.25], [-4.47, 4.98, 37.25], [-6.25, 6.28, 35.01], [-5.36, 3.66, 35.01], [-8.08, 3.67, 35.0], [-6.27, 2.33, 32.81], [-5.37, 7.61, 32.79], [-4.46, 4.99, 32.8], [-6.3, 6.27, 30.62], [-5.36, 3.66, 30.62], [-8.09, 3.68, 30.58], [-6.36, 2.24, 28.51], [-5.49, 7.53, 28.55], [-4.46, 5.03, 28.47]], "relaxed_positions_A": [[-1.98, 3.81, 7.38], [-1.98, 0.14, 7.38], [-2.62, 5.92, 8.05], [-4.84, 1.97, 7.83], [-5.59, 0.12, 8.23], [-5.59, 3.83, 8.23], [-0.51, 5.92, 8.39], [-2.76, 1.98, 8.39], [-3.84, 4.49, 9.33], [-3.84, 7.35, 9.33], [-1.02, 3.44, 9.98], [-1.02, 0.51, 9.98], [-5.27, 5.92, 10.65], [-3.43, 1.97, 10.66], [-2.74, 0.02, 11.02], [-2.74, 3.92, 11.02], [-2.03, 5.92, 11.27], [-0.11, 1.97, 11.41], [-4.37, 4.48, 12.16], [-4.37, 7.35, 12.16], [-1.68, 3.41, 12.78], [-1.68, 0.53, 12.78], [-2.81, 5.92, 13.51], [-4.71, 1.97, 13.55], [-5.42, 0.0, 13.88], [-5.42, 3.94, 13.88], [-0.7, 5.92, 14.2], [-2.61, 1.97, 14.24], [-3.73, 4.48, 14.98], [-3.73, 7.36, 14.98], [-1.03, 3.41, 15.63], [-1.03, 0.53, 15.63], [-5.31, 5.92, 16.37], [-3.41, 1.97, 16.41], [-2.71, 0.0, 16.73], [-2.71, 3.94, 16.73], [-2.01, 5.92, 17.06], [-0.1, 1.97, 17.1], [-4.39, 4.48, 17.84], [-4.39, 7.36, 17.84], [-1.68, 3.41, 18.49], [-1.68, 0.53, 18.49], [-2.81, 5.92, 19.23], [-4.71, 1.97, 19.27], [-5.42, 0.0, 19.59], [-5.42, 3.94, 19.59], [-0.7, 5.92, 19.92], [-2.61, 1.97, 19.96], [-3.73, 4.48, 20.69], [-3.73, 7.36, 20.69], [-1.04, 3.37, 21.28], [-0.99, 0.46, 21.36], [-5.32, 5.89, 22.11], [-3.35, 1.93, 22.13], [-2.7, 7.85, 22.43], [-2.69, 3.94, 22.42], [-1.99, 5.89, 22.79], [-0.13, 1.97, 22.8], [-4.48, 4.3, 23.38], [-4.33, 7.3, 23.6], [-1.54, 3.32, 24.04], [-1.58, 0.49, 24.15], [-2.84, 5.92, 24.95], [-4.78, 1.87, 24.86], [-5.36, 7.83, 25.36], [-5.33, 3.92, 25.45], [-0.72, 5.94, 25.62], [-2.73, 2.01, 25.46], [-3.38, 4.06, 25.84], [-3.4, 7.71, 26.3], [-7.4, 3.81, 7.38], [-7.4, 0.14, 7.38], [-8.04, 5.92, 8.05], [-10.26, 1.97, 7.83], [-0.17, 0.12, 8.23], [-0.17, 3.83, 8.23], [-5.92, 5.92, 8.39], [-8.18, 1.98, 8.39], [-9.26, 4.49, 9.33], [-9.26, 7.35, 9.33], [-6.43, 3.44, 9.98], [-6.43, 0.51, 9.98], [-10.69, 5.92, 10.65], [-8.84, 1.97, 10.66], [-8.16, 0.02, 11.02], [-8.16, 3.92, 11.02], [-7.45, 5.92, 11.27], [-5.53, 1.97, 11.41], [-9.79, 4.48, 12.16], [-9.79, 7.35, 12.16], [-7.1, 3.41, 12.78], [-7.1, 0.53, 12.78], [-8.23, 5.92, 13.51], [-10.13, 1.97, 13.55], [0.0, 0.0, 13.88], [0.0, 3.94, 13.88], [-6.12, 5.92, 14.2], [-8.02, 1.97, 14.24], [-9.15, 4.48, 14.98], [-9.15, 7.36, 14.98], [-6.44, 3.41, 15.63], [-6.44, 0.53, 15.63], [-10.73, 5.92, 16.37], [-8.83, 1.97, 16.41], [-8.13, 0.0, 16.73], [-8.13, 3.94, 16.73], [-7.42, 5.92, 17.06], [-5.52, 1.97, 17.1], [-9.81, 4.48, 17.84], [-9.81, 7.36, 17.84], [-7.1, 3.41, 18.49], [-7.1, 0.53, 18.49], [-8.23, 5.92, 19.23], [-10.13, 1.97, 19.27], [0.0, 0.0, 19.59], [0.0, 3.94, 19.59], [-6.12, 5.92, 19.92], [-8.02, 1.97, 19.96], [-9.15, 4.48, 20.69], [-9.15, 7.36, 20.69], [-6.5, 3.41, 21.28], [-6.43, 0.54, 21.38], [-10.71, 5.95, 22.08], [-8.8, 1.96, 22.19], [-8.08, 0.01, 22.49], [-8.13, 3.95, 22.4], [-7.46, 5.92, 22.72], [-5.45, 2.1, 22.78], [-9.82, 4.46, 23.52], [-9.75, 7.31, 23.69], [-7.11, 3.54, 24.16], [-7.16, 0.42, 24.38], [-8.01, 5.82, 24.91], [-10.26, 1.93, 25.02], [-0.04, 7.83, 25.26], [-0.02, 4.05, 25.2], [-5.92, 5.88, 25.39], [-8.14, 2.15, 25.5], [-6.48, 2.78, 26.69], [-9.13, 4.38, 26.29], [-9.93, 0.99, 48.36], [-9.04, 6.25, 48.28], [-0.95, 6.26, 48.64], [-9.89, 4.97, 46.24], [-8.99, 2.36, 46.22], [-8.09, 7.65, 46.21], [-9.88, 1.05, 43.99], [-8.98, 6.31, 43.99], [-0.87, 6.32, 43.99], [-9.88, 4.99, 41.75], [-8.98, 2.37, 41.75], [-8.1, 7.64, 41.74], [-9.88, 1.05, 39.5], [-8.98, 6.31, 39.51], [-0.87, 6.32, 39.5], [-9.88, 4.99, 37.26], [-8.98, 2.37, 37.27], [-8.1, 7.64, 37.26], [-9.88, 1.05, 35.02], [-8.98, 6.31, 35.02], [-0.87, 6.32, 35.02], [-9.88, 5.0, 32.76], [-9.01, 2.36, 32.8], [-8.11, 7.63, 32.77], [-9.92, 1.0, 30.57], [-9.0, 6.28, 30.52], [-0.87, 6.34, 30.47], [-9.81, 4.86, 28.18], [-9.1, 2.24, 28.57], [-8.23, 7.57, 28.0], [-2.71, 3.62, 48.36], [-1.82, 0.99, 48.28], [-4.56, 1.0, 48.64], [-2.66, 7.6, 46.24], [-1.77, 4.99, 46.22], [-0.87, 2.39, 46.21], [-2.66, 3.68, 43.99], [-1.76, 1.05, 43.99], [-4.49, 1.06, 43.99], [-2.66, 7.62, 41.75], [-1.76, 5.0, 41.75], [-0.87, 2.38, 41.74], [-2.66, 3.68, 39.5], [-1.76, 1.05, 39.51], [-4.49, 1.06, 39.5], [-2.66, 7.62, 37.26], [-1.76, 5.0, 37.27], [-0.87, 2.38, 37.26], [-2.66, 3.68, 35.02], [-1.76, 1.05, 35.02], [-4.49, 1.06, 35.02], [-2.65, 7.61, 32.77], [-1.74, 5.01, 32.76], [-0.9, 2.37, 32.77], [-2.67, 3.68, 30.51], [-1.8, 1.02, 30.56], [-4.47, 1.07, 30.6], [-2.88, 7.49, 28.24], [-1.71, 4.93, 28.43], [-0.97, 2.23, 28.16], [-6.32, 6.25, 48.36], [-5.43, 3.62, 48.28], [-8.17, 3.63, 48.64], [-6.28, 2.35, 46.24], [-5.38, 7.62, 46.22], [-4.48, 5.02, 46.21], [-6.27, 6.31, 43.99], [-5.37, 3.68, 43.99], [-8.1, 3.69, 43.99], [-6.27, 2.36, 41.75], [-5.37, 7.63, 41.75], [-4.49, 5.01, 41.74], [-6.27, 6.31, 39.5], [-5.37, 3.68, 39.51], [-8.1, 3.69, 39.5], [-6.27, 2.36, 37.26], [-5.37, 7.63, 37.27], [-4.49, 5.01, 37.26], [-6.27, 6.31, 35.02], [-5.37, 3.68, 35.02], [-8.1, 3.69, 35.02], [-6.29, 2.34, 32.84], [-5.37, 7.62, 32.82], [-4.46, 5.01, 32.83], [-6.29, 6.26, 30.61], [-5.4, 3.65, 30.72], [-8.12, 3.7, 30.58], [-6.35, 2.33, 28.51], [-5.54, 7.62, 28.57], [-4.56, 4.97, 28.43]], "largest_force_eV_per_A": 0.056}, "notes_on_the_results": {"warnings": ["The joined cell has rearranged, moving an atom of O in YScO₃ by 3.2 Å, and another search could end elsewhere."]}, "run_times": ["structure search with the learned potential PET-MAD and D3 (230 atoms): 347 s on 16 vCPUs (AMD EPYC).", "r²SCAN+rVV10 potentials and edges of a bulk crystal in our DFT code, 2 runs (3 to 20 atoms): 5 to 13 s each on 16 vCPUs (AMD EPYC).", "HSE06 band edges of a bulk crystal in our DFT code (20 atoms): 14 s on 60 vCPUs (AMD EPYC).", "HSE06 band edges of a bulk crystal in our DFT code (3 atoms): 10 s on 16 vCPUs (AMD EPYC).", "r²SCAN+rVV10 relaxation of a slab in our DFT code, 4 runs (90 to 230 atoms): 63 to 3,639 s each on 16 vCPUs (AMD EPYC, Intel Xeon).", "r²SCAN+rVV10 single point of a slab in our DFT code, 3 runs (90 to 230 atoms): 48 to 1,578 s each on 16 vCPUs (AMD EPYC, Intel Xeon)."]}